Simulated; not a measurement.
{"formula": "Ca2ScIr7P3", "space_group": "Cm", "property": "orbital make-up of the electronic states", "method": {"name": "r²SCAN, with Löwdin's projections of the states", "program": "our DFT code", "known_error": "In our tests on 61 crystals, our DFT code and VASP agreed within 0.05 eV on a centre and 1 point on a share nine times in ten, but another choice of orbitals often changes a share by 10 to 60% of itself, and typically moves a centre by 0.1 eV, or by 0.3 for an early metal's d and 0.7 for a metal's p."}, "notes": ["Our DFT code projects the states on free atoms' orbitals, made orthogonal by Löwdin's method, and our own script averages over energy, so counts and shares are approximate.", "A shell's centre is the mean energy of the middle 80% of its filled states, over all its element's atoms, and its marks are the means around their 10% and 90% points. Its count includes its share of the bonds, so a formally empty shell has one too.", "Energies are from the Fermi level, and states are counted down to −12 eV, or −17 for Sc 3d and P 3p. A shell may have gaps between its marks, so its centre is a mean and needn't be a level. Weight in a distant band can pull a mark far out, and the centre too.", "Densities of states are of both spins, and are converged to about 5%, except beside narrow peaks and in dips. Those at the Fermi level are averaged over about 0.1 eV, so beside a steep edge they take in its tail.", "The rest of the states lies in shells that aren't named, such as most elements' outer s, or in no orbital, as between the atoms. Most metals' empty p shells aren't projected on, so their neighbours' counts and shares take in part of that weight.", "The empty d shell of Ca is projected on for the shares, and not for the counts.", "The d shells of Ca and Sc are wide enough to take in part of the neighbours' states, so their weight in the filled states and at the Fermi level can be too high.", "These states are calculated without spin–orbit coupling, which would split Ir 5d."], "values": {"filled_shells": {"Sc 3d": {"electrons_per_atom": 1.9, "centre_eV": -2.55, "lower_mark_eV": -5.2, "upper_mark_eV": -0.4}, "Ir 5d": {"electrons_per_atom": 8.0, "centre_eV": -2.85, "lower_mark_eV": -5.6, "upper_mark_eV": -0.8}, "P 3p": {"electrons_per_atom": 3.7, "centre_eV": -5.1, "lower_mark_eV": -7.0, "upper_mark_eV": -1.3}}, "states_at_the_fermi_level_per_eV_per_atom": 0.53, "mean_states_per_eV_per_atom_in_ranges_from_the_fermi_level": {"−1.5 to 0 eV": 0.84, "−0.3 to 0 eV": 0.52, "0 to 0.3 eV": 0.53, "0 to 1.5 eV": 0.32}, "shares_at_the_fermi_level_percent": {"Ir 5d": 54, "P 3p": 14, "Ca 3d": 7, "Sc 3d": 7, "the rest": 19}, "states_at_the_fermi_level_per_eV_per_atom_of_its_element": {"Ca 3d": 0.24, "Sc 3d": 0.45, "Ir 5d": 0.52, "P 3p": 0.32}}, "structure": {"cell": {"a": 26.217, "b": 3.948, "c": 4.065, "beta": 96.51}, "sites": [["Ca", "2a", 0, 0, 0], ["Ca", "2a", 0.3236, 0, 0.2333], ["Sc", "2a", 0.1602, 0, 0.1181], ["Ir", "2a", 0.0848, 0, 0.5626], ["Ir", "2a", 0.2355, 0, 0.6727], ["Ir", "2a", 0.4438, 0, 0.5069], ["Ir", "2a", 0.5852, 0, 0.0632], ["Ir", "2a", 0.6599, 0, 0.618], ["Ir", "2a", 0.7349, 0, 0.1721], ["Ir", "2a", 0.8753, 0, 0.7728], ["P", "2a", 0.5348, 0, 0.5236], ["P", "2a", 0.7846, 0, 0.7076], ["P", "2a", 0.9111, 0, 0.2979]], "relaxed_in": "r²SCAN", "starting_structure": "a guess, made by putting other elements into another crystal's structure, and relaxing or resizing it with learned potentials"}, "ground_state": {"method": "r²SCAN", "program": "our DFT code", "energy_above_hull_meV_per_atom": 7, "magnetic_order": "none"}, "notes_on_the_results": {"notes": ["Within 1.5 eV of the Fermi level the density of states, per eV and atom and averaged over about 0.1 eV, is highest (1.13) at −0.65 eV. Within 1.5 eV of the Fermi level it is lowest (0.20) at +1.10 eV."]}, "run_times": {"this_property": ["Our DFT code, r²SCAN single point with density of states, 2 runs (13 atoms, 9×9×9 k-mesh, 4,624-point k-mesh for the density of states): 2.8 to 4.7 min each on 16 vCPUs (AMD EPYC).", "Of these, the runs added for the analysis of the shells (methods run: r²SCAN) used 44 vCPU-minutes.", "Of these, the runs added for the analysis of the Fermi level (methods run: r²SCAN) used 75 vCPU-minutes.", "A calculation may also rest on runs that weren't added for it."]}}